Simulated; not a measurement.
{"formula": "ZrMn3Ni12", "space_group": "P4/mmm", "property": "Bader charges", "method": {"name": "r²SCAN, with Bader's analysis of the density", "program": "our DFT code", "known_error": "In our tests on over 100 crystals, our DFT code's and VASP's mean charges of an element differed by 0.01 e in the median, and by about 0.3 e at most, in perchlorates, where our DFT code's match a calculation with all the electrons."}, "notes": ["Sites are numbered by element in the order of the structure's list, and are given only where an element's atoms differ by 0.05 e or more.", "A Bader charge is not an oxidation state: in a salt it's usually smaller, and in an alloy it also counts how the atoms share the space.", "Our own script averages the atoms' charges, and gives any maximum of the density on a bond between two like atoms of a non-metal or metalloid to those atoms.", "Electrons between the atoms, as in an electride, count as an atom's unless the density has a maximum there.", "The remaining notes are on the crystal's structure and ground state.", "r²SCAN can give a metal moments that are too large, or that the real one lacks, and can choose the wrong order."], "caution": "The crystal's structure or ground state is in some doubt; see the notes after the results.", "structure": {"cell": {"a": 3.605, "c": 14.28}, "sites": [["Zr", "1a", 0, 0, 0], ["Mn", "1b", 0, 0, 0.5], ["Mn", "2g", 0, 0, 0.2573], ["Ni", "1c", 0.5, 0.5, 0], ["Ni", "1d", 0.5, 0.5, 0.5], ["Ni", "2h", 0.5, 0.5, 0.255], ["Ni", "4i", 0, 0.5, 0.1342], ["Ni", "4i", 0, 0.5, 0.3781]], "relaxed_in": "r²SCAN", "starting_structure": "a guess, made by putting other elements into a known structure and scaling its cell"}, "values": {"mean_charges_e": {"Zr": 1.56, "Mn": 0.68, "Ni": -0.3}, "charges_of_unlike_sites_e": {"Ni1": -0.56, "Ni2": -0.21, "Ni3": -0.21, "Ni4": -0.37, "Ni5": -0.23}, "mean_basin_volumes_Å3": {"Zr": 11.7, "Mn": 10.2, "Ni": 11.9}}, "ground_state": {"method": "r²SCAN", "program": "our DFT code", "energy_above_hull_meV_per_atom": 28, "magnetic_order": "ferromagnetic", "kind_of_order_is_decided_in_this_method": false}, "notes_on_the_results": {"notes": ["The remaining notes are on the crystal's structure and ground state.", "The magnetic order is undecided, since the lowest states are too close to rank with confidence."]}, "run_times": {"this_property": ["Our DFT code, r²SCAN single point with Bader charges (16 atoms, 1,296 k-points, spin-polarised): 73 s on 16 vCPUs (AMD EPYC)."]}}